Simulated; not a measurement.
{"formula": "Ba2ScGaO5", "space_group": "Imma", "property": "orbital make-up of the electronic states", "method": {"name": "r²SCAN, with Löwdin's projections of the states", "program": "our DFT code", "known_error": "In our tests on 61 crystals, our DFT code and VASP agreed within 0.05 eV on a centre and 1 point on a share nine times in ten, but another choice of orbitals often changes a share by 10 to 60% of itself, and typically moves a centre by 0.1 eV, or by 0.3 for an early metal's d and 0.7 for a metal's p."}, "notes": ["Our DFT code projects the states on free atoms' orbitals, made orthogonal by Löwdin's method, and our own script averages over energy, so counts and shares are approximate.", "A shell's centre is the mean energy of the middle 80% of its filled states, over all its element's atoms, and its marks are the means around their 10% and 90% points. Its count includes its share of the bonds, so a formally empty shell has one too.", "What a shell has below the lowest energy that is counted, as in the 2s bands of N, O and F, is left out, so its count can be short.", "Energies are from the valence-band top, and states are counted down to −12 eV, or −17 for Ba 5p and Ga 4s. A shell may have gaps between its marks, so its centre is a mean and needn't be a level. Weight in a distant band can pull a mark far out, and the centre too.", "The shares of the highest filled and the lowest empty state are means over any states that are degenerate with them. Those within 0.3 eV can differ, since a flatter band nearby can outweigh that state.", "The empty d shell of Ba is projected on for the shares, and not for the counts.", "The d shells of Ba and Sc are wide enough to take in part of the neighbours' states, so their weight in the filled states can be too high.", "These states are calculated without spin–orbit coupling, which would split Ba 5p.", "The remaining notes are on the crystal's structure and ground state.", "The gap in r²SCAN is typically 20 to 30% too narrow, by our tests."], "caution": "Some of these results are doubtful; see the notes after them.", "values": {"filled_shells": {"Ba 5p": {"electrons_per_atom": 5.9, "centre_eV": -10.61, "lower_mark_eV": -11.1, "upper_mark_eV": -9.6}, "Sc 3d": {"electrons_per_atom": 1.2, "centre_eV": -2.0, "lower_mark_eV": -4.2, "upper_mark_eV": -1.1}, "Ga 4s": {"electrons_per_atom": 0.5, "centre_eV": -5.82, "lower_mark_eV": -7.6, "upper_mark_eV": -3.9}, "Ga 4p": {"electrons_per_atom": 0.9, "centre_eV": -3.45, "lower_mark_eV": -7.0, "upper_mark_eV": -1.9}, "O 2p": {"electrons_per_atom": 5.2, "centre_eV": -1.72, "lower_mark_eV": -3.9, "upper_mark_eV": -0.5}}, "shares_within_0.3_eV_of_the_valence_band_top_percent": {"O 2p": 93, "Ba 5d": 3, "Sc 3d": 1, "the rest": 3}, "shares_within_0.3_eV_of_the_conduction_band_bottom_percent": {"Ba 5d": 25, "O 2p": 12, "Sc 3d": 9, "Ga 4p": 8, "Ga 4s": 7, "the rest": 40}, "shares_of_the_highest_filled_state_percent": {"O 2p": 97, "Ba 5d": 1, "the rest": 2}, "shares_of_the_lowest_empty_state_percent": {"Ba 5d": 22, "Sc 3d": 9, "O 2p": 9, "Ga 4s": 7, "Ga 4p": 6, "the rest": 47}}, "structure": {"cell": {"a": 5.903, "b": 15.39, "c": 6.053}, "sites": [["Ba", "8h", 0, 0.1185, 0.5038], ["Sc", "4a", 0, 0, 0], ["Ga", "4e", 0, 0.25, 0.0629], ["O", "4c", 0.25, 0.25, 0.25], ["O", "8g", 0.25, 0.0099, 0.25], ["O", "8h", 0, 0.1426, 0.9369]], "relaxed_in": "r²SCAN", "starting_structure": "a guess, made by putting other elements into another crystal's structure, and relaxing or resizing it with learned potentials"}, "ground_state": {"method": "r²SCAN", "program": "our DFT code", "energy_above_hull_meV_per_atom": 11, "magnetic_order": "none"}, "notes_on_the_results": {"notes": ["The highest energy at which Ba 5p holds most of the states is −10.27 eV, and the next band begins 3.30 eV above that.", "The rest of the states lies in shells that aren't named, such as most elements' outer s, or in no orbital, as between the atoms. At the conduction-band bottom it is so large that the named shells are a poor description. Most metals' empty p shells aren't projected on, so their neighbours' counts and shares take in part of that weight.", "The remaining notes are on the crystal's structure and ground state.", "The crystal lies 11 meV per atom above another structure of this formula, one from our own calculations in space group Cmcm."]}, "run_times": {"this_property": ["Our DFT code, r²SCAN single point with density of states, 2 runs (18 atoms, 5×5×5 k-mesh, 10×10×10 k-mesh for the density of states): 37 s each on 16 vCPUs (AMD EPYC).", "Of these, the runs added for the analysis of the shells (methods run: r²SCAN) used 9.9 vCPU-minutes.", "Of these, the runs added for the analysis of the band edges (methods run: r²SCAN) used 9.9 vCPU-minutes.", "A calculation may also rest on runs that weren't added for it."]}}